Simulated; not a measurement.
{"formula": "LiTl(IO3)4", "space_group": "P-1", "property": "effective masses", "method": {"name": "r²SCAN+rVV10 without spin–orbit coupling or phonons, as the bare bands' conductivity masses, averaged over each edge's carriers at 300 K", "program": "The DFT code and BoltzTraP2 26.3.1", "known_error": "We have no test on bands as narrow as its holes', whose masses depend strongly on the functional, and whose real carriers often hop as small polarons, while in our tests the electrons' masses of 12 semiconductors were 8% off HSE06's."}, "notes": ["A carrier's mass is the harmonic mean over directions.", "The distance to the next band is the least at one k-point, among the states within 0.1 eV of the edge.", "Spin–orbit coupling on its heavy atoms can change the masses markedly.", "Coordinates of k are in the reciprocal axes of the conventional cell.", "The remaining notes are on the crystal's structure and ground state.", "The gap in r²SCAN+rVV10 is typically 20 to 30% too narrow, by our tests."], "values": {"electron_mass_mₑ": 1.4, "electron_masses_by_direction_mₑ": {"at 18° from [1−10]": 0.9, "at 17° from [11−1]": 1.4, "at 6° from [111]": 3.3}, "electron_mass_within_layers_mₑ": 1.3, "electron_density_of_states_mass_mₑ": 2.1, "effective_density_of_conduction_states_at_300_K_per_cm3": 7.4e+19, "conduction_bottom_at": "zone-boundary point k = (0.5, 0.5, 0)", "distance_to_the_next_conduction_band_eV": 1.25, "hole_mass_mₑ": 3.7, "hole_masses_by_direction_mₑ": {"at 30° from the normal to the bc plane": 2.3, "at 14° from [101]": 4.1, "at 24° from the normal to the ac plane": 7.7}, "hole_mass_within_layers_mₑ": 3.5, "hole_density_of_states_mass_mₑ": 3.4, "effective_density_of_valence_states_at_300_K_per_cm3": 1.6e+20, "valence_top_at": "zone-boundary point k = (0.5, 0.5, 0)", "distance_to_the_next_valence_band_eV": 0.14}, "structure": {"cell": {"a": 4.83, "b": 6.564, "c": 8.619, "alpha": 85.42, "beta": 89.44, "gamma": 89.74}, "sites": [["Li", "1a", 0, 0, 0], ["Tl", "1c", 0, 0.5, 0], ["I", "2i", 0.0127, 0.8033, 0.6565], ["I", "2i", 0.4915, 0.7229, 0.2663], ["O", "2i", 0.1453, 0.7765, 0.8596], ["O", "2i", 0.2142, 0.0332, 0.6001], ["O", "2i", 0.2392, 0.6209, 0.5734], ["O", "2i", 0.2613, 0.2563, 0.8959], ["O", "2i", 0.2706, 0.9299, 0.1954], ["O", "2i", 0.2873, 0.5087, 0.2]], "relaxed_in": "r²SCAN+rVV10", "starting_structure": "a guess, made by putting other elements into another crystal's structure, and relaxing or resizing it with learned potentials"}, "ground_state": {"method": "r²SCAN+rVV10", "program": "dft", "energy_above_hull_meV_per_atom": 0, "magnetic_order": "none"}, "run_times": {"this_property": ["r²SCAN+rVV10 single point with band energies, 5 runs (18 atoms, 36 k-points): from 15 s (bands at 271 k-points) to 31 s (bands at 263 k-points) on 16 vCPUs, summing to 1.8 min.", "r²SCAN+rVV10 single point with band energies (18 atoms, 36 k-points, bands at 1 k-point): 22 s on 4 vCPUs (Intel Xeon).", "BoltzTraP2, band interpolation and Boltzmann transport (18 atoms, 5 bands, 607 irreducible k-points): 10 s on 4 vCPUs (AMD EPYC).", "Together these used 31 vCPU-minutes."]}}